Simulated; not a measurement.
{"formula": "Gd3Si6N11", "space_group": "P4bm", "property": "orbital make-up of the electronic states", "method": {"name": "r²SCAN, with Löwdin's projections of the states", "program": "our DFT code", "known_error": "In our tests on 61 crystals, our DFT code and VASP agreed within 0.05 eV on a centre and 1 point on a share nine times in ten, but another choice of orbitals often changes a share by 10 to 60% of itself, and typically moves a centre by 0.1 eV, or by 0.3 for an early metal's d and 0.7 for a metal's p."}, "notes": ["Our DFT code projects the states on free atoms' orbitals, made orthogonal by Löwdin's method, and our own script averages over energy, so counts and shares are approximate.", "A shell's centre is the mean energy of the middle 80% of its filled states, over all its element's atoms, and its marks are the means around their 10% and 90% points. Its count includes its share of the bonds, so a formally empty shell has one too.", "What a shell has below the lowest energy that is counted, as in the 2s bands of N, O and F, is left out, so its count can be short.", "r²SCAN puts Gd's filled 4f states about 3 eV too high, and its empty ones too low.", "Energies are from the valence-band top, and states are counted down to −12 eV. A shell may have gaps between its marks, so its centre is a mean and needn't be a level. Weight in a distant band can pull a mark far out, and the centre too.", "The shares of the highest filled and the lowest empty state are means over any states that are degenerate with them. Those within 0.3 eV can differ, since a flatter band nearby can outweigh that state.", "The rest of the states lies in shells that aren't named, such as most elements' outer s, or in no orbital, as between the atoms. Most metals' empty p shells aren't projected on, so their neighbours' counts and shares take in part of that weight.", "The d shell of Gd is wide enough to take in part of the neighbours' states, so its weight in the filled states can be too high.", "These states are calculated without spin–orbit coupling, which would split Gd 4f.", "The remaining notes are on the crystal's structure and ground state.", "The gap in r²SCAN is typically 20 to 30% too narrow, by our tests.", "r²SCAN can choose the wrong magnetic order, or give one to a crystal that really has none."], "caution": "The crystal's structure or ground state is in some doubt; see the notes after the results.", "values": {"filled_shells": {"Gd 5d": {"electrons_per_atom": 1.3, "centre_eV": -2.76, "lower_mark_eV": -5.8, "upper_mark_eV": -1.0}, "Gd 4f": {"electrons_per_atom": 7.1, "centre_eV": -3.93, "lower_mark_eV": -4.2, "upper_mark_eV": -3.5}, "Si 3p": {"electrons_per_atom": 1.1, "centre_eV": -5.0, "lower_mark_eV": -7.4, "upper_mark_eV": -2.6}, "N 2p": {"electrons_per_atom": 4.5, "centre_eV": -3.22, "lower_mark_eV": -6.9, "upper_mark_eV": -1.0}}, "shares_within_0.3_eV_of_the_valence_band_top_percent": {"N 2p": 88, "Gd 5d": 5, "Gd 4f": 3, "Si 3p": 1, "the rest": 3}, "shares_within_0.3_eV_of_the_conduction_band_bottom_percent": {"Gd 4f": 96, "Gd 5d": 2, "N 2p": 1, "Si 3p": 1, "the rest": 1}, "shares_of_the_highest_filled_state_percent": {"N 2p": 90, "Gd 4f": 3, "Gd 5d": 3, "Si 3p": 2, "the rest": 2}, "shares_of_the_lowest_empty_state_percent": {"Gd 4f": 91, "Gd 5d": 4, "Si 3p": 2, "N 2p": 1, "the rest": 2}, "other_spins_edge_below_the_valence_band_top_eV": 0.12, "other_spins_edge_above_the_conduction_band_bottom_eV": 0.36, "top_and_bottom_have_opposite_spins": false}, "structure": {"cell": {"a": 9.958, "c": 4.852}, "sites": [["Gd", "2a", 0, 0, 0], ["Gd", "4c", 0.1822, 0.6822, 0.0134], ["Si", "4c", 0.3815, 0.8815, 0.0644], ["Si", "8d", 0.0794, 0.2087, 0.5527], ["N", "2b", 0.5, 0, 0.0953], ["N", "4c", 0.3476, 0.8476, 0.7165], ["N", "8d", 0.078, 0.2256, 0.1987], ["N", "8d", 0.0796, 0.8194, 0.6714]], "relaxed_in": "r²SCAN", "starting_structure": "a guess, made by putting other elements into another crystal's structure, and relaxing or resizing it with learned potentials"}, "ground_state": {"method": "r²SCAN", "program": "our DFT code", "energy_above_hull_meV_per_atom": 0, "magnetic_order": "ferrimagnetic", "kind_of_order_is_decided_in_this_method": false}, "notes_on_the_results": {"notes": ["The remaining notes are on the crystal's structure and ground state.", "The magnetic order is undecided, since the lowest states are too close to rank with confidence.", "The gap depends on the order: in r²SCAN and on the same k-points, another state, with opposed spins and no net moment, has a gap that is 0.09 eV wider."]}, "run_times": {"this_property": ["Our DFT code, r²SCAN single point with density of states (40 atoms, 45 k-points, 432-point k-mesh for the density of states, spin-polarised): 9.7 min on 16 vCPUs (Intel Xeon)."]}}